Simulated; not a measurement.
{"material": "I4/mmm Sr₂TiO₄(001) on P-3m1 AgScSe₂(10-12)", "family": "junctions of semiconductors and insulators", "design": {"substrate": "AgScSe2", "film": "Sr2TiO4", "fit": 1}, "method": "One abrupt interface between two stoichiometric slabs in vacuum, at 0 K, with the film strained to the substrate. Indices are on the axes of each space group's standard setting. Each crystal was relaxed beforehand in r²SCAN+rVV10 in VASP. The learned potential PET-MAD ranked its faces and endings, and with D3 chose the arrangement, and but for magnetic metals and some other magnets set the film's thinning and inner displacements and each slab's far face, which DFT holds as they are. r²SCAN+rVV10 in our DFT code (PAW, 480 eV, dipole correction) relaxed up to 6 Å on each side of the interface, and the same atoms of each slab alone, for up to three pairs of endings. The values are those of the pair with the highest work of separation less the cost of its two cuts, which is the potential's less what the bare slabs gain in DFT. Band edges are those of the unstrained bulk crystals in HSE06, plus any spin–orbit shift from r²SCAN in VASP, lined up by the atoms' potentials in each slab's middle, and followed to the interface along any field there.", "check_against_measurements": {"summary": "The valence offsets were compared with published measurements on 103 pairs, whatever face was measured, and the conduction offsets on 40, many of them derived from measured gaps. They were 0.91 and 0.93 eV off (root mean square). Half of the valence offsets were within 0.38 eV, but 19 missed by over 1 eV, and the worst by 3.9 eV. Sorted afterwards, those with a face that is said to be made neutral by a partly filled plane, or with a warning of a field, did no better than predicting no change, and those with a gap of over 6 eV were about 1.2 eV off. The work and the dipole are unchecked. About a fifth of the library was added after this comparison: most of its magnets, ordered alloys and semimetals, every crystal of over 24 atoms, and those with Pr, Nd or a noble gas.", "properties": {"valence offset": {"bar": "missed, with a mean error in a change of 0.92 eV, against a bar of 0.35 and 1.76 for predicting no change", "least_change_taken_as_resolved": "0.95 eV"}, "conduction offset": {"bar": "missed, with a mean error in a change of 0.70 eV, against a bar of 0.35 and 1.42 for predicting no change", "least_change_taken_as_resolved": "0.95 eV"}}}, "known_limit": "Our DFT code often warns that a k-mesh, which is shifted off Γ, lacks the crystal's symmetry. For 107 bulk crystals with that warning, the HSE06 gaps were within 0.1 eV of VASP's. Its effect on the slabs is untested.", "warnings": ["Nothing tests how far the two crystals would react in time, or whether this interface could be grown. Other faces, endings or oxygen contents can give very different values."], "caution": "Some of these results are doubtful; see the notes after them.", "substrate": {"formula": "AgScSe2", "space_group": "P-3m1", "lattice_lengths_A": [3.885, 3.885, 6.591], "face": "(10-12)", "cells_in_the_ending": 1, "outer_planes_before_relaxing": "Se, AgSc at 0.3 Å, Se at 0.6 Å, Se at 2.4 Å", "on_the_relaxed_bare_face": "each element's outermost atom lies at a depth of 0.0 Å for Se, 0.4 Å for Sc and 0.4 Å for Ag", "hse06_gap_eV": 1.35, "r2scan_rvv10_gap_without_spin_orbit_coupling_eV": 0.91, "spin_orbit_coupling_included": true, "bare_ionisation_energy_eV": 5.37, "bare_electron_affinity_eV": 4.02}, "film": {"formula": "Sr2TiO4", "space_group": "I4/mmm", "lattice_lengths_A": [3.881, 3.881, 12.579], "face": "(001)", "cells_in_the_ending": 1, "outer_planes_before_relaxing": "SrO, TiO₂ at 2.0 Å", "on_the_relaxed_bare_face": "each element's outermost atom lies at a depth of 0.0 Å for O, 0.2 Å for Sr and 2.0 Å for Ti", "note": "The lattice lengths are the unstrained crystal's, and the bare levels the strained film's.", "hse06_gap_eV": 3.53, "r2scan_rvv10_gap_without_spin_orbit_coupling_eV": 2.43, "spin_orbit_coupling_included": true, "bare_ionisation_energy_eV": 4.78, "bare_electron_affinity_eV": 1.24}, "fit": "5 cells of Sr₂TiO₄(001) on 2 of AgScSe₂(10-12), with [010] along [1-210], in 73.2 Å² and 185 atoms; the film is strained by +0.1% and −2.9% in the plane and +1.1% along its normal", "values": {"valence_offset_eV": -2.98, "conduction_offset_eV": -0.8, "work_of_separation_J_per_m2": 1.11, "shortest_distance_across_A": 1.96, "interface_dipole_eV": -3.58, "alignment": "staggered (type II), with the lower conduction edge in Sr₂TiO₄ and the higher valence edge in AgScSe₂"}, "standard_errors": {"valence_offset_eV": 0.2, "conduction_offset_eV": 0.2, "interface_dipole_eV": 0.2}, "definitions": {"valence_offset_eV": "The film's valence edge less the substrate's.", "conduction_offset_eV": "The film's conduction edge less the substrate's.", "work_of_separation_J_per_m2": "The energy to part the interface into two relaxed slabs, with the film still strained.", "shortest_distance_across_A": "The shortest distance between an atom of the substrate and one of the film.", "interface_dipole_eV": "How far joining raises the film's levels against the substrate's, from where a common vacuum level puts them.", "standard_errors": "Rough allowances for tied endings, a field in a slab, charge in r²SCAN's bands or a semimetal's gap on the k-mesh. They aren't statistical, and leave out the method's own error."}, "search": ["the learned potential PET-MAD, with D3's dispersion, relaxed 32 placings, and has a work of separation of 1.17 J/m² for this one", "AgScSe₂ ends, before relaxing and in one cell of its face, in Se, AgSc at 0.3 Å, Se at 0.6 Å, Se at 2.4 Å", "Sr₂TiO₄ ends, before relaxing and in one cell of its face, in SrO, TiO₂ at 2.0 Å"], "other_endings": [], "bonding": "shortest distance across 1.96 Å (O–Sc, the film's atom first); contacts within 1.17 times their covalent radii and 0.7 Å of both atoms' shortest: O–Sc 2.7 per nm² at 1.96–1.97 Å, Sr–Se 5.5 per nm² at 2.90–3.10 Å, Sr–Ag 1.4 per nm² at 3.63 Å", "structure": {"cell_A": [[3.885, 0.0, 0.0], [0.0, 18.839, 0.0], [0.0, 0.0, 56.0]], "symbols": "Se Ag Sc Se Se Ag Sc Se Se Ag Sc Se Se Ag Sc Se Se Ag Sc Se Se Ag Sc Se Se Ag Sc Se Se Ag Sc Se Se Ag Sc Se Se Ag Sc Se Se Ag Sc Se Se Ag Sc Se Se Ag Sc Se Se Ag Sc Se Se Ag Sc Se Se Ag Sc Se Se Ag Sc Se Se Ag Sc Se Se Ag Sc Se Se Ag Sc Se O Sr Ti O O Sr O O Sr Ti O O Sr O O Sr Ti O O Sr O O Sr Ti O O Sr O O Sr Ti O O Sr O O Sr Ti O O Sr O O Sr Ti O O Sr O O Sr Ti O O Sr O O Sr Ti O O Sr O O Sr Ti O O Sr O O Sr Ti O O Sr O O Sr Ti O O Sr O O Sr Ti O O Sr O O Sr Ti O O Sr O O Sr Ti O O Sr O", "substrate_atoms": 80, "positions_from_the_learned_potential_A": [[1.94, 3.78, 7.39], [1.94, 6.94, 8.07], [3.88, 1.99, 7.85], [1.94, 0.11, 7.74], [3.88, 6.16, 9.77], [3.88, 9.02, 9.88], [1.94, 4.29, 10.0], [0.0, 2.42, 10.41], [1.94, 8.6, 12.09], [1.94, 2.01, 12.4], [0.0, 6.72, 12.4], [1.94, 4.85, 12.72], [3.89, 1.58, 14.44], [0.0, 4.42, 14.76], [1.94, 9.13, 14.76], [0.0, 7.25, 15.07], [1.94, 3.99, 16.8], [1.94, 6.82, 17.11], [0.0, 2.11, 17.11], [1.94, 0.23, 17.42], [3.89, 6.39, 19.15], [-0.0, 9.22, 19.47], [1.94, 4.51, 19.47], [0.0, 2.64, 19.78], [1.94, 8.8, 21.51], [1.94, 2.21, 21.82], [-0.0, 6.92, 21.82], [1.94, 5.04, 22.13], [3.89, 1.78, 23.86], [-0.0, 4.61, 24.17], [1.94, 9.32, 24.17], [0.0, 7.45, 24.53], [1.95, 4.16, 26.28], [1.92, 6.78, 26.57], [0.01, 2.34, 26.43], [1.95, 0.44, 26.72], [0.02, 6.25, 29.07], [0.0, 18.8, 28.65], [1.96, 4.34, 29.45], [0.02, 2.53, 29.08], [1.94, 13.2, 7.39], [1.94, 16.36, 8.07], [3.88, 11.41, 7.85], [1.94, 9.53, 7.74], [3.88, 15.58, 9.77], [3.88, 18.44, 9.88], [1.94, 13.71, 10.0], [0.0, 11.84, 10.41], [1.94, 18.02, 12.09], [1.94, 11.43, 12.4], [-0.0, 16.14, 12.4], [1.94, 14.26, 12.72], [3.89, 11.0, 14.44], [0.0, 13.84, 14.76], [1.94, 18.55, 14.76], [0.0, 16.67, 15.07], [1.94, 13.41, 16.8], [1.94, 16.24, 17.11], [0.0, 11.53, 17.11], [1.94, 9.65, 17.42], [3.89, 15.81, 19.15], [-0.0, 18.64, 19.47], [1.94, 13.93, 19.47], [0.0, 12.06, 19.78], [1.94, 18.21, 21.51], [1.94, 11.63, 21.82], [-0.0, 16.34, 21.82], [1.94, 14.46, 22.13], [3.89, 11.2, 23.86], [-0.0, 14.03, 24.17], [1.94, 18.74, 24.17], [0.0, 16.88, 24.46], [1.95, 13.73, 26.24], [1.93, 16.42, 26.58], [0.0, 11.96, 26.61], [1.94, 9.98, 26.86], [0.01, 16.27, 28.75], [3.88, 8.5, 27.9], [1.95, 14.51, 29.41], [0.01, 12.56, 29.21], [1.95, 11.36, 48.61], [0.02, 9.48, 48.46], [1.96, 11.36, 46.65], [0.01, 11.36, 46.65], [1.95, 9.48, 46.64], [0.02, 9.48, 44.77], [1.95, 11.36, 44.63], [0.02, 9.48, 42.29], [1.96, 11.36, 42.14], [0.02, 9.48, 40.28], [1.96, 9.48, 40.28], [0.02, 11.36, 40.28], [1.96, 11.36, 38.42], [0.02, 9.48, 38.27], [1.96, 11.51, 36.0], [0.01, 9.47, 35.82], [1.96, 11.31, 33.92], [0.02, 11.36, 33.98], [1.96, 9.48, 34.2], [0.02, 9.5, 31.87], [1.96, 7.78, 32.05], [1.95, 7.59, 48.61], [0.02, 5.71, 48.46], [1.96, 7.59, 46.65], [0.01, 7.59, 46.65], [1.95, 5.71, 46.64], [0.02, 5.71, 44.77], [1.95, 7.59, 44.63], [0.02, 5.71, 42.29], [1.96, 7.59, 42.14], [0.02, 5.71, 40.28], [1.96, 5.71, 40.28], [0.02, 7.59, 40.28], [1.96, 7.59, 38.42], [0.02, 5.71, 38.27], [1.96, 7.46, 35.99], [0.01, 5.83, 35.8], [1.96, 7.65, 33.9], [0.02, 7.6, 33.96], [1.96, 5.68, 33.85], [0.02, 5.82, 32.07], [1.96, 4.14, 31.37], [1.95, 3.82, 48.61], [0.02, 1.94, 48.46], [1.96, 3.83, 46.65], [0.01, 3.82, 46.65], [1.95, 1.94, 46.64], [0.02, 1.94, 44.77], [1.95, 3.83, 44.63], [0.02, 1.94, 42.29], [1.96, 3.82, 42.14], [0.02, 1.94, 40.28], [1.96, 1.94, 40.28], [0.02, 3.82, 40.28], [1.96, 3.82, 38.42], [0.02, 1.94, 38.27], [1.96, 3.74, 35.87], [0.01, 1.81, 35.72], [1.96, 3.85, 34.06], [0.02, 3.82, 33.81], [1.96, 1.99, 33.68], [0.01, 2.0, 31.95], [1.96, 0.05, 31.83], [1.95, 0.06, 48.61], [0.02, 17.02, 48.46], [1.96, 0.06, 46.65], [0.01, 0.06, 46.65], [1.95, 17.01, 46.64], [0.02, 17.01, 44.77], [1.95, 0.06, 44.63], [0.02, 17.01, 42.29], [1.96, 0.06, 42.14], [0.02, 17.01, 40.28], [1.96, 17.01, 40.28], [0.02, 0.06, 40.28], [1.96, 0.06, 38.42], [0.02, 17.01, 38.27], [1.96, 0.05, 35.86], [0.01, 17.14, 35.72], [1.95, 0.04, 33.65], [0.01, 0.06, 33.81], [1.96, 16.96, 33.66], [0.01, 16.9, 31.81], [1.95, 14.86, 31.33], [1.95, 15.13, 48.61], [0.02, 13.25, 48.46], [1.96, 15.13, 46.65], [0.01, 15.13, 46.65], [1.95, 13.24, 46.64], [0.02, 13.25, 44.77], [1.95, 15.13, 44.63], [0.02, 13.24, 42.29], [1.96, 15.13, 42.14], [0.02, 13.24, 40.28], [1.96, 13.24, 40.28], [0.02, 15.13, 40.28], [1.96, 15.13, 38.42], [0.02, 13.24, 38.27], [1.96, 15.22, 35.88], [0.02, 13.13, 35.81], [1.96, 15.12, 34.06], [0.01, 15.14, 33.79], [1.96, 13.29, 33.85], [0.01, 13.14, 32.1], [1.96, 11.19, 32.07]], "relaxed_positions_A": [[1.94, 3.78, 7.39], [1.94, 6.94, 8.07], [3.88, 1.99, 7.85], [1.94, 0.11, 7.74], [3.88, 6.16, 9.77], [3.88, 9.02, 9.88], [1.94, 4.29, 10.0], [0.0, 2.42, 10.41], [1.94, 8.6, 12.09], [1.94, 2.01, 12.4], [0.0, 6.72, 12.4], [1.94, 4.85, 12.72], [3.89, 1.58, 14.44], [0.0, 4.42, 14.76], [1.94, 9.13, 14.76], [0.0, 7.25, 15.07], [1.94, 3.99, 16.8], [1.94, 6.82, 17.11], [0.0, 2.11, 17.11], [1.94, 0.23, 17.42], [3.89, 6.39, 19.15], [0.0, 9.22, 19.47], [1.94, 4.51, 19.47], [0.0, 2.64, 19.78], [1.94, 8.8, 21.51], [1.94, 2.21, 21.82], [0.0, 6.92, 21.82], [1.94, 5.04, 22.13], [3.89, 1.78, 23.86], [0.0, 4.61, 24.17], [1.94, 9.32, 24.17], [-0.0, 7.45, 24.53], [1.95, 4.17, 26.3], [1.93, 6.78, 26.53], [0.01, 2.33, 26.43], [1.95, 0.44, 26.75], [0.01, 6.23, 29.1], [0.0, 18.78, 28.7], [1.95, 4.32, 29.43], [0.01, 2.51, 29.09], [1.94, 13.2, 7.39], [1.94, 16.36, 8.07], [3.88, 11.41, 7.85], [1.94, 9.53, 7.74], [3.88, 15.58, 9.77], [3.88, 18.44, 9.88], [1.94, 13.71, 10.0], [0.0, 11.84, 10.41], [1.94, 18.02, 12.09], [1.94, 11.43, 12.4], [0.0, 16.14, 12.4], [1.94, 14.26, 12.72], [3.89, 11.0, 14.44], [0.0, 13.84, 14.76], [1.94, 18.55, 14.76], [0.0, 16.67, 15.07], [1.94, 13.41, 16.8], [1.94, 16.24, 17.11], [0.0, 11.53, 17.11], [1.94, 9.65, 17.42], [3.89, 15.81, 19.15], [0.0, 18.64, 19.47], [1.94, 13.93, 19.47], [0.0, 12.06, 19.78], [1.94, 18.21, 21.51], [1.94, 11.63, 21.82], [0.0, 16.34, 21.82], [1.94, 14.46, 22.13], [3.89, 11.2, 23.86], [0.0, 14.03, 24.17], [1.94, 18.74, 24.17], [0.0, 16.88, 24.48], [1.95, 13.72, 26.23], [1.94, 16.41, 26.57], [0.0, 11.95, 26.59], [1.94, 9.98, 26.88], [0.01, 16.26, 28.74], [3.88, 8.43, 27.82], [1.95, 14.48, 29.38], [0.01, 12.53, 29.21], [1.95, 11.36, 48.61], [0.02, 9.47, 48.46], [1.96, 11.36, 46.65], [0.01, 11.36, 46.64], [1.95, 9.47, 46.63], [0.01, 9.47, 44.77], [1.95, 11.36, 44.62], [0.01, 9.47, 42.28], [1.95, 11.35, 42.14], [0.01, 9.47, 40.27], [1.95, 9.47, 40.27], [0.01, 11.35, 40.27], [1.96, 11.35, 38.41], [0.01, 9.47, 38.27], [1.95, 11.49, 36.01], [0.01, 9.47, 35.81], [1.95, 11.3, 33.9], [0.01, 11.35, 33.98], [1.95, 9.47, 34.21], [0.01, 9.49, 31.78], [1.95, 7.79, 32.05], [1.95, 7.59, 48.61], [0.02, 5.71, 48.46], [1.96, 7.59, 46.65], [0.01, 7.59, 46.64], [1.95, 5.7, 46.63], [0.01, 5.7, 44.77], [1.95, 7.59, 44.62], [0.01, 5.7, 42.28], [1.95, 7.59, 42.14], [0.01, 5.7, 40.27], [1.95, 5.7, 40.27], [0.01, 7.59, 40.27], [1.96, 7.59, 38.41], [0.01, 5.7, 38.27], [1.96, 7.46, 36.01], [0.01, 5.83, 35.79], [1.95, 7.65, 33.88], [0.01, 7.6, 33.96], [1.96, 5.68, 33.86], [0.01, 5.8, 32.06], [1.95, 4.11, 31.38], [1.95, 3.82, 48.61], [0.02, 1.94, 48.46], [1.96, 3.82, 46.65], [0.01, 3.82, 46.64], [1.95, 1.94, 46.63], [0.01, 1.94, 44.77], [1.95, 3.82, 44.62], [0.01, 1.94, 42.28], [1.95, 3.82, 42.14], [0.01, 1.94, 40.27], [1.95, 1.94, 40.27], [0.01, 3.82, 40.27], [1.96, 3.82, 38.41], [0.01, 1.94, 38.27], [1.95, 3.75, 35.9], [0.01, 1.8, 35.72], [1.95, 3.84, 34.07], [0.01, 3.82, 33.83], [1.96, 1.98, 33.72], [0.01, 2.01, 31.95], [1.95, 0.04, 31.84], [1.95, 0.05, 48.61], [0.02, 17.01, 48.46], [1.96, 0.05, 46.65], [0.01, 0.05, 46.64], [1.95, 17.01, 46.63], [0.01, 17.01, 44.77], [1.95, 0.05, 44.62], [0.01, 17.01, 42.28], [1.95, 0.05, 42.14], [0.01, 17.01, 40.27], [1.95, 17.01, 40.27], [0.01, 0.05, 40.27], [1.96, 0.05, 38.41], [0.01, 17.01, 38.27], [1.95, 0.04, 35.9], [0.01, 17.14, 35.71], [1.95, 0.03, 33.64], [0.01, 0.05, 33.82], [1.95, 16.95, 33.69], [0.01, 16.87, 31.78], [1.95, 14.85, 31.31], [1.95, 15.12, 48.61], [0.02, 13.24, 48.46], [1.96, 15.12, 46.65], [0.01, 15.12, 46.64], [1.95, 13.24, 46.63], [0.01, 13.24, 44.77], [1.95, 15.12, 44.62], [0.01, 13.24, 42.28], [1.95, 15.12, 42.14], [0.01, 13.24, 40.27], [1.95, 13.24, 40.27], [0.01, 15.12, 40.27], [1.96, 15.12, 38.41], [0.01, 13.24, 38.27], [1.95, 15.19, 35.89], [0.01, 13.12, 35.8], [1.95, 15.11, 34.07], [0.01, 15.13, 33.8], [1.95, 13.27, 33.86], [0.01, 13.15, 32.08], [1.95, 11.17, 32.06]], "largest_force_eV_per_A": 0.016}, "notes_on_the_results": {"warnings": ["In r²SCAN's narrower gaps the two crystals' bands overlap, so charge that passes between them may make the offsets too small.", "The joined cell has rearranged, moving an atom of Ag in AgScSe₂ by 1.5 Å, and another search could end elsewhere.", "The crystals have begun to react or mix, and the values include that. These atoms have lost at least half of their shortest bonds to their own crystal, and are bonded to the other: 2 O of Sr₂TiO₄ (from Ti to Sc).", "Alone, the slab of AgScSe₂ has rearranged, moving an atom of Ag by 1.3 Å. Its bare levels are that slab's, and the work is measured against it."]}, "run_times": ["structure search with the learned potential PET-MAD and D3 (185 atoms): 219 s on 16 vCPUs (Intel Xeon).", "r²SCAN+rVV10 potentials and edges of a bulk crystal in our DFT code, 2 runs (4 to 7 atoms): 3 to 4 s each on 16 vCPUs (AMD EPYC).", "HSE06 band edges of a bulk crystal in our DFT code, 2 runs (4 to 7 atoms): 5 to 14 s each on 16 vCPUs (AMD EPYC).", "r²SCAN+rVV10 relaxation of a slab in our DFT code, 3 runs (80 to 185 atoms): 124 to 1,635 s each on 16 vCPUs (AMD EPYC).", "r²SCAN+rVV10 single point of a slab in our DFT code, 3 runs (80 to 185 atoms): 95 to 986 s each on 16 vCPUs (AMD EPYC)."]}